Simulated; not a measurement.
{"title": "Ordered monolayers of R–C≡CH (R = 1H,1H,2H,2H-perfluorodecyl) on bare Pt(111)", "method": "Plane-wave PAW DFT in VASP 6.6.1, at 0 K with no vibrations. rev-vdW-DF2 relaxed the structures, and r²SCAN+rVV10, optB88-vdW and BEEF-vdW are single points on those. The three vdW-DFs use VASP's recommended PAW datasets at 500 eV, and r²SCAN+rVV10 harder ones at 600 eV. The single points have real-space projectors, a dipole correction and on a metal a finer mesh of k-points than the relaxations. Smearing is Gaussian, of 0.15 eV on a metal and otherwise 0.03, and energies are extrapolated to none. At each density, rigid molecules with extended chains were packed from random starts, the learned potential PET-MAD-S with D3 relaxed and varied the best of those, and DFT relaxed the lowest few. The free molecule is the lowest of up to four conformers, with its chain extended.", "known_errors": "This kind of calculation missed our marks against measured monolayers, each of which was compared at its measured density, or else at the one with the lowest energy per molecule. For 33 layers the change of work function was off by 0.5 to 0.6 eV (69 to 87%, by the functional), mostly too negative, which is about as poor as guessing one value. Only 8 of those were measured from a clean face, and there rev-vdW-DF2 was off by 0.4 eV (56%). The tilts of 22 were off by 23° (109%), mostly too large. The thicknesses of 13 were off by 18%, and the densities of 18 by 19%, both mostly too small. The energies are unchecked. A second, harder search of 55 random layers found a packing over 0.1 eV lower for 3 of them, by up to 0.3 eV (16%). It moved their changes of work function, which depend strongly on the packing, by about 0.14 eV (12%) on average, and by up to 1.6 eV. Finer k-points moved 16 layers' energies by at most 0.02 eV (0.3% on average). The layer is a perfect crystal with at most three molecules in its cell, on a flat face. So small a cell can space the heads unevenly, which overstates a layer's crowding. A real layer has disordered chains, domains and pinholes, and may rebuild the face, as thiolates do on Cu, Ag and Au by binding adatoms. The search started from the stated form of the head, with acidic protons free to move, so another form may be lower. No barrier to forming the layer, or to its falling apart, was calculated. The energies leave out the entropy that a gas loses on binding, and any solvent, so they don't by themselves say which density forms. ", "face": {"name": "bare Pt(111)", "made": "The slab was cut from the bulk crystal, with 4 atomic layers. The lowest 2 are held at the bulk's places. It keeps the lattice constants of r²SCAN+rVV10, and was relaxed again in each layer's own cell."}, "molecule": {"formula": "C₁₂H₅F₁₇", "smiles": "C#CCCC(F)(F)C(F)(F)C(F)(F)C(F)(F)C(F)(F)C(F)(F)C(F)(F)C(F)(F)F", "R": "1H,1H,2H,2H-perfluorodecyl"}, "equation": "R–C≡CH → RCC* + ½ H₂", "notation": "* marks what is on the face, and a negative energy is downhill from the clean face and the gas. A tilt is from the face's normal, and the thickness runs from the clean face's highest atom to each molecule's highest, both other than H, and is averaged over the cell's molecules. The change of work function is that of the vacuum level over the face, against that under the slab.", "layers": [{"molecules_per_nm²": 3.75, "area_per_molecule_Å²": 26.7, "molecules_in_the_cell": 1, "k_points": "9×9", "energy_of_the_equation_per_molecule_eV": {"rev-vdW-DF2": -1.81, "r²SCAN+rVV10": -2.21, "optB88-vdW": -2.06, "BEEF-vdW": -1.49}, "energy_per_area_in_rev-vdW-DF2_eV_per_nm²": -6.8, "change_of_work_function_eV": {"rev-vdW-DF2": -0.5, "r²SCAN+rVV10": -0.52, "optB88-vdW": -0.45, "BEEF-vdW": -0.29}, "work_function_of_the_clean_slab_eV": {"rev-vdW-DF2": 5.97, "r²SCAN+rVV10": 5.83, "optB88-vdW": 5.98, "BEEF-vdW": 5.91}, "tilt_of_each_tail_degrees": [1], "thickness_Å": 16.0, "gauche_bonds_within_the_cell's_tails": 0, "each_molecule's_bonds_to_the_face_Å": ["C–Pt 2.02, C–Pt 2.03, C–Pt 2.05, C–Pt 2.22"], "packings_relaxed_with_the_potential": 56, "DFT's_other_packings_above_it_eV_per_molecule": [0.02, 0.06]}, {"molecules_per_nm²": 3.0, "area_per_molecule_Å²": 33.4, "molecules_in_the_cell": 1, "k_points": "6×9", "energy_of_the_equation_per_molecule_eV": {"rev-vdW-DF2": -2.1, "r²SCAN+rVV10": -2.65, "optB88-vdW": -2.43, "BEEF-vdW": -1.64}, "energy_per_area_in_rev-vdW-DF2_eV_per_nm²": -6.3, "change_of_work_function_eV": {"rev-vdW-DF2": -0.5, "r²SCAN+rVV10": -0.52, "optB88-vdW": -0.46, "BEEF-vdW": -0.35}, "work_function_of_the_clean_slab_eV": {"rev-vdW-DF2": 5.98, "r²SCAN+rVV10": 5.84, "optB88-vdW": 5.99, "BEEF-vdW": 5.92}, "tilt_of_each_tail_degrees": [47], "thickness_Å": 12.2, "gauche_bonds_within_the_cell's_tails": 0, "each_molecule's_bonds_to_the_face_Å": ["C–Pt 2.00, C–Pt 2.01, C–Pt 2.01, C–Pt 2.23"], "packings_relaxed_with_the_potential": 74, "DFT's_other_packings_above_it_eV_per_molecule": [0.03, 0.08]}, {"molecules_per_nm²": 2.5, "area_per_molecule_Å²": 40.0, "molecules_in_the_cell": 1, "k_points": "6×8", "energy_of_the_equation_per_molecule_eV": {"rev-vdW-DF2": -2.11, "r²SCAN+rVV10": -2.59, "optB88-vdW": -2.4, "BEEF-vdW": -1.68}, "energy_per_area_in_rev-vdW-DF2_eV_per_nm²": -5.3, "change_of_work_function_eV": {"rev-vdW-DF2": -0.68, "r²SCAN+rVV10": -0.68, "optB88-vdW": -0.63, "BEEF-vdW": -0.53}, "work_function_of_the_clean_slab_eV": {"rev-vdW-DF2": 5.99, "r²SCAN+rVV10": 5.84, "optB88-vdW": 6.0, "BEEF-vdW": 5.92}, "tilt_of_each_tail_degrees": [54], "thickness_Å": 10.8, "gauche_bonds_within_the_cell's_tails": 0, "each_molecule's_bonds_to_the_face_Å": ["C–Pt 1.97, C–Pt 2.01, C–Pt 2.03, C–Pt 2.22"], "packings_relaxed_with_the_potential": 75, "DFT's_other_packings_above_it_eV_per_molecule": [0.03]}], "between_the_densities": {"molecules_per_nm²_with_the_lowest_energy_per_molecule": {"rev-vdW-DF2": 2.5, "r²SCAN+rVV10": 3.0, "optB88-vdW": 3.0, "BEEF-vdW": 2.5}, "one_density_is_within_0.05_eV_of_the_lowest_in_every_method": true, "energy_of_each_added_molecule_eV": {"from 2.50 to 3.00 per nm²": {"rev-vdW-DF2": -2.1, "r²SCAN+rVV10": -2.9, "optB88-vdW": -2.6, "BEEF-vdW": -1.5}, "from 3.00 to 3.75 per nm²": {"rev-vdW-DF2": -0.7, "r²SCAN+rVV10": -0.4, "optB88-vdW": -0.6, "BEEF-vdW": -0.9}}, "note": "An added molecule's energy is a small difference between two layers, which magnifies their errors several times."}, "structure_of_one_layer": {"molecules_per_nm²": 3.0, "cell_Å": [[-6.939, 2.404, 0.0], [0.0, -4.807, 0.0], [0.0, 0.0, 42.0]], "atoms_Å": ["Pt -1.39 -0.80 1.00 held", "Pt 0.00 -1.60 3.27 held", "Pt -5.56 0.03 5.53", "Pt -4.17 -0.76 7.82", "Pt -2.78 -3.21 1.00 held", "Pt -1.39 -4.01 3.27 held", "Pt -0.00 0.04 5.60", "Pt -5.44 1.66 7.97", "Pt -5.55 1.60 1.00 held", "Pt -4.16 0.80 3.27 held", "Pt -2.75 -0.00 5.57", "Pt -1.53 -0.68 7.97", "Pt 0.00 -3.21 1.00 held", "Pt -5.55 -1.60 3.27 held", "Pt -4.19 -2.41 5.55", "Pt -2.78 -3.12 7.83", "Pt -4.16 -0.80 1.00 held", "Pt -2.78 -1.60 3.27 held", "Pt -1.38 -2.37 5.55", "Pt 0.04 -3.24 7.90", "C -6.81 -4.05 9.11", "C -7.80 -3.49 9.83", "C -8.21 -3.10 11.18", "C -9.71 -2.79 11.31", "C -9.99 -2.20 12.67", "F -9.44 -2.99 13.66", "F -9.37 -0.96 12.77", "C -11.50 -2.00 13.01", "F -12.18 -3.13 12.65", "F -11.98 -0.97 12.23", "C -11.79 -1.70 14.53", "F -11.50 -2.83 15.24", "F -10.94 -0.71 14.93", "C -13.26 -1.28 14.87", "F -13.52 -0.09 14.27", "F -14.10 -2.23 14.36", "C -13.54 -1.13 16.42", "F -12.66 -0.21 16.91", "F -13.30 -2.33 17.03", "C -15.00 -0.69 16.78", "F -15.26 0.50 16.17", "F -15.87 -1.63 16.31", "C -15.26 -0.52 18.32", "F -15.01 -1.69 18.96", "F -14.42 0.44 18.81", "C -16.72 -0.09 18.69", "F -17.07 1.05 18.06", "F -17.61 -1.05 18.35", "F -16.78 0.11 20.02", "H -7.61 -2.21 11.45", "H -7.92 -3.90 11.89", "H -10.03 -2.07 10.53", "H -10.31 -3.71 11.17"]}, "run_times": ["rev-vdW-DF2 relaxation of a molecule in VASP, with the learned potential PET-MAD-S choosing the steps (34 atoms): 715 s on 32 vCPUs (AMD EPYC).", "single points of a molecule in VASP, in rev-vdW-DF2, optB88-vdW, BEEF-vdW (34 atoms): 3,075 s on 32 vCPUs (AMD EPYC).", "single points of a molecule in VASP, in r²SCAN+rVV10 (34 atoms): 609 s on 32 vCPUs (AMD EPYC).", "single points of a molecule in VASP, in rev-vdW-DF2, optB88-vdW (34 atoms): 1,267 s on 32 vCPUs (AMD EPYC).", "rev-vdW-DF2 relaxation of a molecule in VASP, with the learned potential PET-MAD-S choosing the steps (2 atoms): 160 s on 8 vCPUs (AMD EPYC).", "single points of a molecule in VASP, in rev-vdW-DF2, optB88-vdW, BEEF-vdW (2 atoms): 206 s on 8 vCPUs (AMD EPYC).", "single points of a molecule in VASP, in r²SCAN+rVV10 (2 atoms): 183 s on 8 vCPUs (AMD EPYC).", "search over packings with the learned potential PET-MAD-S and D3, 3 runs (49 to 57 atoms): 163 to 323 s each on 16 vCPUs (AMD EPYC, Intel Xeon).", "rev-vdW-DF2 relaxation in VASP, with the learned potential PET-MAD-S choosing the steps, 11 runs (16 to 49 atoms): 789 to 2,339 s each on 16 vCPUs (AMD EPYC, Intel Xeon).", "single points in VASP, in rev-vdW-DF2, optB88-vdW, BEEF-vdW, 6 runs (16 to 49 atoms): 1,531 to 3,397 s each on 16 vCPUs (AMD EPYC, Intel Xeon).", "single points in VASP, in r²SCAN+rVV10, 6 runs (16 to 57 atoms): 3,025 to 7,704 s each on 32 vCPUs (AMD EPYC).", "single points in VASP, in rev-vdW-DF2, with spin (49 atoms): 1,555 s on 16 vCPUs (Intel Xeon).", "rev-vdW-DF2 relaxation in VASP, with the learned potential PET-MAD-S choosing the steps, 6 runs (53 to 57 atoms): 1,252 to 2,242 s each on 32 vCPUs (AMD EPYC, Intel Xeon).", "single points in VASP, in rev-vdW-DF2, optB88-vdW, BEEF-vdW, 2 runs (53 to 57 atoms): 2,188 to 2,458 s each on 32 vCPUs (AMD EPYC, Intel Xeon).", "single points in VASP, in rev-vdW-DF2, with spin, 2 runs (53 to 57 atoms): 1,040 to 1,335 s each on 32 vCPUs (AMD EPYC)."]}